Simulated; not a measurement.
{"formula": "Sr2RhIrO6", "space_group": "C2/m", "property": "plasma frequency and Fermi velocity", "method": {"name": "r²SCAN", "program": "The DFT code and BoltzTraP2 26.3.1", "known_error": "In our tests on 28 metals, its plasma frequencies missed the measured ones by 13% in the median and were mostly too high, most of all in the magnets Fe and FeSn, at 1.7 and 2.6 times the measured."}, "notes": ["BoltzTraP2 interpolated the bands from 1226 irreducible k-points. The sums over the Fermi surface are at 300 K, without spin–orbit coupling. The plasma frequency is Drude's, unscreened. All electrons are taken to have one mean free path λ, which isn't calculated. Correlations that make electrons heavier are left out.", "These are the figures of the magnetic order that is given, and can change much with that order.", "The remaining notes are on the crystal's structure and ground state.", "Without a U, r²SCAN can turn an insulating oxide or halide with moments into a metal.", "The magnetic orders were compared without spin–orbit coupling, which is strong on Rh and Ir, and can change which is lowest.", "r²SCAN can give a metal moments that are too large, or that the real one lacks, and can choose the wrong order."], "caution": "Some of these results are doubtful; see the notes after them.", "structure": {"cell": {"a": 10.175, "b": 3.204, "c": 7.494, "beta": 90.21}, "sites": [["Sr", "4i", 0.2488, 0, 0.2451], ["Rh", "2a", 0, 0, 0], ["Ir", "2c", 0, 0, 0.5], ["O", "4i", 0.0649, 0, 0.7458], ["O", "4i", 0.3788, 0, 0.9543], ["O", "4i", 0.3807, 0, 0.546]], "relaxed_in": "r²SCAN", "starting_structure": "a guess, made by putting other elements into another crystal's structure, and relaxing or resizing it with learned potentials"}, "values": {"plasma_frequency_eV": 1.14, "rms_fermi_velocity_1e5_m_per_s": 1.72, "resistivity_times_mean_free_path_1e-16_ohm_m2": 74.3, "lowest_plasma_frequency_eV": 0.3, "highest_plasma_frequency_eV": 1.56, "resistivity_times_mean_free_path_along_best_axis_1e-16_ohm_m2": 38.9, "resistivity_times_mean_free_path_along_worst_axis_1e-16_ohm_m2": 592, "spin_polarisation_of_current_percent": -99}, "ground_state": {"method": "r²SCAN", "program": "dft", "energy_above_hull_meV_per_atom": 0, "magnetic_order": "ferromagnetic", "kind_of_order_is_decided_in_this_method": false}, "notes_on_the_results": {"notes": ["The plasma frequency is 1.56 eV along b, 1.17 along c and 0.30 along a, with a root mean square of 1.14.", "The resistivity times λ is 38.9 × 10⁻¹⁶ Ω m² along b, 77.4 along c and 592 along a, with a harmonic mean of 74.3.", "The mean plasma frequency is 0.07 eV for the majority spin and 1.14 eV for the minority spin, which add in squares. In these sums the two spins have 0.00 and 0.20 states per eV and atom. With one relaxation time, the current's spin polarisation is 99%, in favour of the minority spin.", "In this method it has few carriers, whose number rests on a slight overlap of the bands, so these figures are only rough.", "The remaining notes are on the crystal's structure and ground state.", "The magnetic order is undecided, since the lowest states are too close to rank with confidence.", "Spin–orbit coupling takes the ground state's density of states at the Fermi level from 0.21 to 0.29 per eV per atom."]}, "run_times": {"this_property": ["r²SCAN single point with band energies, 6 runs (10 atoms, 768 k-points, spin-polarised): from 25 s (bands at 168 k-points) to 37 s (bands at 613 k-points) on 16 vCPUs (AMD EPYC), summing to 3.0 min.", "BoltzTraP2, band interpolation and Boltzmann transport, 3 runs (10 atoms, 7 bands): from 3 s (168 irreducible k-points) to 7 s (1,226 irreducible k-points) on 4 vCPUs (Intel Xeon), summing to 13 s.", "Together these used 49 vCPU-minutes."]}}